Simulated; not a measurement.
{"title": "O dissolved in VSi₂, between its sites and at its vacancies", "series": ["Light impurities in VSi₂, at Si vacancies", "Light impurities in VSi₂, at V vacancies", "Light impurities in VSi₂, between the sites", "O in silicides, at vacancies", "O in silicides, between the sites"], "method": "Plane-wave PAW DFT in VASP 6.6.1, in a neutral periodic cell of the ideal crystal, of fixed size, with no spin–orbit coupling. The supercells have no spin, though PBEsol tested the guest's main structures for a moment. The learned potentials PET-MAD-S 1.6 and PET-OMAD-S 1.0 proposed structures and shaped the optimiser's steps, and give none of the values. r²SCAN relaxed them with quicker settings: a coarse 2×2×2 k-mesh, a smearing of 0.2 eV, a cutoff of 400 eV, and softer PAW datasets, some with fewer semicore shells. Those also gave the guest's force constants, by central differences with the host held still. Its final energies are single points at 500 eV, with the recommended or harder datasets, on a 5×4×4 mesh in the coarse mesh's density (Harris's energy), extrapolated from a smearing of 0.1 eV to none. For those each structure was given any symmetry that it had within 0.1 Å, and stretched to those datasets' lattice, which was relaxed at 800 eV. r²SCAN+rVV10, PBEsol and RPBE gave single points at those structures on the coarse mesh, stretched to each one's own lattice (for r²SCAN+rVV10 only to first order, by the pressure), and take r²SCAN's correction for the mesh and its force constants. Each relaxed its own gases and elements.", "search": "Each potential relaxed the guest from starts all over the crystal and within 2.8 Å of each vacancy, and shook the lowest forms. Forms with a neighbour of another element in the vacancy, and the guest at that neighbour's site, were also sought. r²SCAN screened the unlike low ones by single points, and relaxed the likeliest. A lower form can be missed, and the guest meets no other defect or guest. Twenty random cases were searched again, harder and from another seed but with the same potentials. They gave no lower interstitial, and one trap that was 0.04 eV lower. ", "definitions": "A solution energy is that of putting one guest atom in the crystal, in the lowest form found, and is positive where that costs energy. It's static unless it has the zero-point energies, of the guest and the gas alone. At a vacancy the guest may take the empty site or lie beside it, and the removed atom joins its own pure element (diamond-cubic Si; body-centred cubic V), so those energies are lower in a crystal that is poor in that element, and the sites are not for one equilibrium. A binding energy is that gained when an interstitial guest meets a vacancy that is already there. A solubility is the guests per host atom in equilibrium with 1 bar of each named gas, for an ideal gas and guests that don't meet. Above about −2 it only says how far the guest's activity must fall for the solution to be dilute, and any compound that the guest forms with the host would cap it. Values at a temperature count the guest's own harmonic vibrations and its equivalent places, but not the host's vibrations, expansion, melting or changes of phase, which can be worth a decade or two. A relaxation volume is the defect's swelling of the crystal at a fixed shape: the rise in the cell's pressure times its volume, over the bulk modulus for an even scaling of the perfect crystal. A free crystal's can differ much where the crystal is anisotropic or its atoms shift under pressure, and a small one even in sign. The strain energy is roughly what the even swelling would release, and hasn't been taken off.", "known_errors": "We found no sound measurement for this sort of guest and host, so these values are unchecked. In tests, a still finer mesh moved solution and binding energies by up to 0.07 eV (6%) in eight cases, harder datasets at 600 eV by up to 0.04 eV (1%) in six, and a self-consistent density moved five solution energies by up to 0.03 eV (1%). Seventeen metals' vacancies were within 3% of a second program's. The fine mesh's own correction can be 0.6 eV (20 to 60%), so the other methods, which borrow it, aren't wholly independent. The cell's size wasn't tested. Relaxation volumes come from the coarse mesh, and were up to 12% off for five interstitials, and probably about 20% for copper's vacancy, though one doubtful test gave 50%.", "host": {"name": "VSi₂", "structure": "CrSi₂ type", "space_group": "P6_222 (180)", "r²SCAN lattice constants, Å": [4.532, 4.532, 6.327], "r²SCAN bulk modulus, under a uniform stretch with no relaxation, GPa": 189, "supercell": "162 sites, about 13 Å or more from their images", "formation energy, eV per atom": {"r²SCAN": -0.46, "r²SCAN+rVV10": -0.49, "PBEsol": -0.59, "RPBE": -0.45}, "r²SCAN mean Bader charges, e": {"V": 0.86, "Si": -0.43}}, "forms": {"as an interstitial": {"solution energy, eV": {"from O₂ gas": {"static": {"r²SCAN": 0.18, "r²SCAN+rVV10": 0.09, "PBEsol": 0.11, "RPBE": 0.57}, "with zero-point energies": {"r²SCAN": 0.23, "r²SCAN+rVV10": 0.15, "PBEsol": 0.17, "RPBE": 0.63}}, "from H₂O, leaving H₂": {"static": {"r²SCAN": 2.66, "r²SCAN+rVV10": 2.58, "PBEsol": 2.75, "RPBE": 2.93}, "with zero-point energies": {"r²SCAN": 2.47, "r²SCAN+rVV10": 2.38, "PBEsol": 2.56, "RPBE": 2.75}}}, "agreement": "r²SCAN, r²SCAN+rVV10, PBEsol and RPBE put the static solution energy from O₂ gas from 0.09 to 0.57 eV, a spread of 267% of r²SCAN's value.", "log₁₀ of the solubility in this form": {"under O₂": {"100 °C": {"r²SCAN": -7.6, "r²SCAN+rVV10": -6.4, "PBEsol": -6.6, "RPBE": -12.9}, "400 °C": {"r²SCAN": -6.2, "r²SCAN+rVV10": -5.6, "PBEsol": -5.7, "RPBE": -9.2}, "800 °C": {"r²SCAN": -5.5, "r²SCAN+rVV10": -5.1, "PBEsol": -5.2, "RPBE": -7.4}}, "under H₂O and H₂": {"100 °C": {"r²SCAN": -35.8, "r²SCAN+rVV10": -34.7, "PBEsol": -36.9, "RPBE": -39.7}, "400 °C": {"r²SCAN": -20.7, "r²SCAN+rVV10": -20.1, "PBEsol": -21.4, "RPBE": -22.9}, "800 °C": {"r²SCAN": -13.6, "r²SCAN+rVV10": -13.2, "PBEsol": -14.0, "RPBE": -14.9}}}, "r²SCAN's lowest form": {"form": "The guest lies 1.34 Å from the nearest site, which is one of Si.", "guest's nearest atoms' distances, Å": {"Si": [1.69, 1.73], "V": [1.96, 1.98]}, "guest's Bader charge, e": -1.68, "guest's Bader volume, Å³": 9.2, "quanta of the guest's vibrations, meV": [62, 72, 84], "relaxation volume, Å³": 11.4, "strain energy of the fixed cell, eV": 0.04, "atoms around the guest (x y z from it, Å)": "Si 1.57 0.09 0.62; Si -1.15 -1.20 0.48; V 0.09 -0.47 -1.90; V -1.11 1.59 0.43; Si -1.08 0.21 2.58; Si 0.09 2.26 -1.74; V 1.32 -2.50 0.43; Si -2.20 0.83 -1.74; Si 2.37 0.82 -1.71; Si 1.19 2.81 0.41; Si 1.23 -1.16 2.58; V 1.24 1.52 2.57; Si -2.16 -1.71 -1.70; Si -3.27 0.18 0.40; Si 2.36 -1.72 -1.70"}, "other low forms": [{"static energy over that form, eV": {"r²SCAN": 0.05, "r²SCAN+rVV10": 0.05, "PBEsol": 0.14, "RPBE": 0.12}, "in r²SCAN": {"form": "The guest lies 1.39 Å from the nearest site, which is one of Si.", "guest's nearest atoms' distances, Å": {"Si": [1.71, 1.71], "V": [1.94]}, "guest's Bader charge, e": -1.67, "guest's Bader volume, Å³": 9.4, "quanta of the guest's vibrations, meV": [28, 79, 80], "relaxation volume, Å³": 10.8, "strain energy of the fixed cell, eV": 0.03, "atoms around the guest (x y z from it, Å)": "Si -0.17 -1.58 0.64; Si 0.17 1.58 0.64; V 0.00 0.00 -1.94; V -2.23 -0.02 0.42; V 2.23 0.02 0.42; Si -1.17 -0.66 2.61; Si 1.17 0.66 2.61; Si 0.03 2.60 -1.71; Si -0.03 -2.60 -1.71; Si -2.24 -1.34 -1.73; Si 2.24 1.34 -1.73; Si 2.30 -1.34 -1.72; Si -2.30 1.34 -1.72; V 1.14 -1.98 2.57; V -1.14 1.98 2.57; Si -2.27 2.59 0.40; Si 2.27 -2.59 0.40"}}, {"static energy over that form, eV": {"r²SCAN": 0.13, "r²SCAN+rVV10": 0.12, "PBEsol": 0.01, "RPBE": 0.06}, "in r²SCAN": {"form": "The guest lies 1.66 Å from the nearest site, which is one of Si.", "guest's nearest atoms' distances, Å": {"Si": [1.77, 1.77], "V": [1.96, 1.96]}, "guest's Bader charge, e": -1.68, "guest's Bader volume, Å³": 9.0, "quanta of the guest's vibrations, meV": [58, 59, 76], "relaxation volume, Å³": 10.7, "strain energy of the fixed cell, eV": 0.03, "atoms around the guest (x y z from it, Å)": "Si -1.23 0.66 -1.09; Si 1.23 0.66 1.09; V -1.30 -0.88 1.18; V 1.30 -0.88 -1.18; Si -1.24 1.93 1.15; Si 1.24 1.93 -1.15; Si 1.13 -2.19 1.08; Si -1.13 -2.19 -1.08; V -0.02 1.20 3.18; V 0.02 1.20 -3.18; Si 0.01 -1.45 3.16; Si -0.01 -1.45 -3.16; V -1.13 3.14 -1.03; V 1.13 3.14 1.03"}}]}, "at the Si vacancy": {"lone vacancy's formation energy, eV": {"r²SCAN": 2.22, "r²SCAN+rVV10": 2.34, "PBEsol": 2.53, "RPBE": 2.09}, "solution energy, with the making of the vacancy, eV": {"from O₂ gas": {"static": {"r²SCAN": 0.4, "r²SCAN+rVV10": 0.39, "PBEsol": 0.67, "RPBE": 0.8}, "with zero-point energies": {"r²SCAN": 0.44, "r²SCAN+rVV10": 0.43, "PBEsol": 0.71, "RPBE": 0.84}}, "from H₂O, leaving H₂": {"static": {"r²SCAN": 2.89, "r²SCAN+rVV10": 2.88, "PBEsol": 3.31, "RPBE": 3.16}, "with zero-point energies": {"r²SCAN": 2.67, "r²SCAN+rVV10": 2.66, "PBEsol": 3.09, "RPBE": 2.96}}}, "binding energy, eV": {"static": {"r²SCAN": 1.99, "r²SCAN+rVV10": 2.03, "PBEsol": 1.97, "RPBE": 1.86}, "with zero-point energies": {"r²SCAN": 2.02, "r²SCAN+rVV10": 2.06, "PBEsol": 1.99, "RPBE": 1.88}}, "agreement": "r²SCAN, r²SCAN+rVV10, PBEsol and RPBE put the static binding energy from 1.86 to 2.03 eV, a spread of 9% of r²SCAN's value.", "log₁₀ of the vacancies per host atom that would trap half of the guests": {"100 °C": {"r²SCAN": -27.4, "r²SCAN+rVV10": -28.0, "PBEsol": -27.0, "RPBE": -25.6}, "400 °C": {"r²SCAN": -15.3, "r²SCAN+rVV10": -15.6, "PBEsol": -15.1, "RPBE": -14.3}, "800 °C": {"r²SCAN": -9.6, "r²SCAN+rVV10": -9.8, "PBEsol": -9.5, "RPBE": -9.0}}, "in r²SCAN": {"form": "The guest lies 1.15 Å from the nearest site, which is one of Si. Site with no atom of its own within 0.7 Å: Si (1.2 Å from the guest).", "guest's nearest atoms' distances, Å": {"Si": [1.71], "V": [1.91, 2.2]}, "guest's Bader charge, e": -1.44, "guest's Bader volume, Å³": 10.2, "quanta of the guest's vibrations, meV": [39, 62, 72], "relaxation volume, Å³": 1.8, "strain energy of the fixed cell, eV": 0.0, "atoms around the guest (x y z from it, Å)": "Si 0.11 1.66 0.40; V 0.02 0.20 -1.90; V -2.17 0.21 0.28; V 2.20 0.19 0.30; Si -1.07 -0.50 2.44; Si 1.17 0.87 2.46; Si 0.01 -2.38 -1.76; Si -2.21 -1.14 -1.83; Si 2.33 -1.15 -1.83; Si -2.12 -2.37 0.27; Si 2.17 -2.37 0.28; V 1.17 -1.77 2.46; Si -2.26 1.54 -1.84; Si 2.27 1.53 -1.83; Si 0.05 2.80 -1.82; V -1.10 2.18 2.43"}}, "at the V vacancy": {"lone vacancy's formation energy, eV": {"r²SCAN": 3.3, "r²SCAN+rVV10": 3.36, "PBEsol": 3.22, "RPBE": 3.01}, "solution energy, with the making of the vacancy, eV": {"from O₂ gas": {"static": {"r²SCAN": 1.65, "r²SCAN+rVV10": 1.6, "PBEsol": 1.52, "RPBE": 1.83}, "with zero-point energies": {"r²SCAN": 1.68, "r²SCAN+rVV10": 1.63, "PBEsol": 1.56, "RPBE": 1.86}}, "from H₂O, leaving H₂": {"static": {"r²SCAN": 4.13, "r²SCAN+rVV10": 4.08, "PBEsol": 4.16, "RPBE": 4.19}, "with zero-point energies": {"r²SCAN": 3.91, "r²SCAN+rVV10": 3.86, "PBEsol": 3.94, "RPBE": 3.98}}}, "binding energy, eV": {"static": {"r²SCAN": 1.83, "r²SCAN+rVV10": 1.86, "PBEsol": 1.81, "RPBE": 1.75}, "with zero-point energies": {"r²SCAN": 1.85, "r²SCAN+rVV10": 1.88, "PBEsol": 1.84, "RPBE": 1.78}}, "agreement": "r²SCAN, r²SCAN+rVV10, PBEsol and RPBE put the static binding energy from 1.75 to 1.86 eV, a spread of 6% of r²SCAN's value.", "log₁₀ of the vacancies per host atom that would trap half of the guests": {"100 °C": {"r²SCAN": -25.5, "r²SCAN+rVV10": -25.9, "PBEsol": -25.2, "RPBE": -24.5}, "400 °C": {"r²SCAN": -14.4, "r²SCAN+rVV10": -14.6, "PBEsol": -14.2, "RPBE": -13.8}, "800 °C": {"r²SCAN": -9.2, "r²SCAN+rVV10": -9.3, "PBEsol": -9.1, "RPBE": -8.9}}, "in r²SCAN": {"form": "The guest lies 1.24 Å from the nearest site, which is one of V. Site with no atom of its own within 0.7 Å: V (1.2 Å from the guest).", "guest's nearest atoms' distances, Å": {"Si": [1.74, 1.82, 1.86]}, "guest's Bader charge, e": -1.73, "guest's Bader volume, Å³": 10.8, "quanta of the guest's vibrations, meV": [43, 55, 68], "relaxation volume, Å³": 2.9, "strain energy of the fixed cell, eV": 0.0, "atoms around the guest (x y z from it, Å)": "Si -1.19 -1.24 -0.30; Si -1.04 1.48 -0.16; Si 0.16 -0.38 1.81; Si 0.15 0.85 -2.40; Si 1.24 -2.50 -0.25; Si -2.15 0.81 1.89; V 0.06 2.23 1.97; V 0.07 -1.83 -2.42; Si 2.27 0.84 1.86; Si 1.21 2.84 -0.20; Si -2.14 -0.43 -2.33; Si 2.24 -0.46 -2.27; V -3.34 0.19 -0.23; V -2.19 -1.77 1.88; V 2.34 -1.78 1.90"}}}, "run_times": ["a perfect crystal, relaxed in r²SCAN in VASP, 4 runs (1 to 9 atoms): 64 to 695 s each on 32 vCPUs (AMD EPYC, Intel Xeon).", "a perfect crystal, relaxed in PBEsol in VASP, 3 runs (1 to 9 atoms): 35 to 189 s each on 32 vCPUs (AMD EPYC, Intel Xeon).", "a perfect crystal, relaxed in RPBE in VASP, 3 runs (1 to 9 atoms): 33 to 356 s each on 32 vCPUs (AMD EPYC, Intel Xeon).", "a perfect crystal, relaxed in r²SCAN+rVV10 in VASP, 3 runs (1 to 9 atoms): 77 to 387 s each on 32 vCPUs (AMD EPYC).", "a reference gas, relaxed in r²SCAN in VASP, with its vibrations, 3 runs (2 to 3 atoms): 197 to 478 s each on 16 vCPUs (AMD EPYC).", "a reference gas, relaxed in PBEsol in VASP, with its vibrations, 3 runs (2 to 3 atoms): 195 to 297 s each on 16 vCPUs (AMD EPYC, Intel Xeon).", "a reference gas, relaxed in RPBE in VASP, with its vibrations, 3 runs (2 to 3 atoms): 90 to 297 s each on 16 vCPUs (AMD EPYC, Intel Xeon).", "a reference gas, relaxed in r²SCAN+rVV10 in VASP, with its vibrations, 3 runs (2 to 3 atoms): 550 to 1,077 s each on 16 vCPUs (AMD EPYC).", "single points in r²SCAN and r²SCAN+rVV10 in VASP, with Bader charges by critic2, and r²SCAN's levels on the fine mesh, 12 runs (161 to 163 atoms): 5,026 to 11,342 s each on 32 vCPUs (AMD EPYC, Intel Xeon).", "a PBEsol single point in VASP, on the coarse mesh, 12 runs (161 to 163 atoms): 1,274 to 1,854 s each on 16 vCPUs (AMD EPYC, Intel Xeon).", "a RPBE single point in VASP, on the coarse mesh, 12 runs (161 to 163 atoms): 1,245 to 2,030 s each on 16 vCPUs (AMD EPYC, Intel Xeon).", "a search for forms and paths with the learned potential PET-MAD-S 1.6, which only proposes structures (163 atoms): 6,508 s on 8 vCPUs (AMD EPYC).", "a search for forms and paths with the learned potential PET-OMAD-S 1.0, which only proposes structures (163 atoms): 4,342 s on 8 vCPUs (AMD EPYC).", "the choice of the next runs, with any further paths from the learned potential PET-MAD-S 1.6, 12 runs: 2 to 3 s each on 4 vCPUs (AMD EPYC, Intel Xeon).", "a r²SCAN single point in VASP, to screen a proposed structure, 58 runs (161 to 163 atoms): 926 to 2,866 s each on 16 vCPUs (AMD EPYC, Intel Xeon).", "a r²SCAN relaxation in VASP, with the guest's force constants, 8 runs (162 to 163 atoms): 3,119 to 15,788 s each on 32 vCPUs (AMD EPYC, Intel Xeon).", "a r²SCAN search for a saddle in VASP, with the guest's force constants and a descent to its ends, 6 runs (163 atoms): 4,926 to 13,654 s each on 32 vCPUs (AMD EPYC).", "a r²SCAN search for a saddle in VASP, from an elastic band, with the guest's force constants and a descent to its ends, 2 runs (163 atoms): 12,453 to 31,029 s each on 32 vCPUs (AMD EPYC, Intel Xeon).", "PBEsol single points in VASP, with and without spin, 4 runs (162 to 163 atoms): 2,803 to 4,588 s each on 16 vCPUs (AMD EPYC).", "a search for single sites' forms with the learned potential PET-MAD-S 1.6, which only proposes structures, 2 runs (161 atoms): 650 to 816 s each on 4 vCPUs (AMD EPYC).", "a search for single sites' forms with the learned potential PET-OMat-S 1.0, which only proposes structures, 2 runs (161 atoms): 433 to 639 s each on 4 vCPUs (AMD EPYC).", "a r²SCAN relaxation in VASP, 2 runs (161 atoms): 1,402 to 1,714 s each on 32 vCPUs (AMD EPYC, Intel Xeon).", "a search for the guest's forms at a vacancy with the learned potential PET-MAD-S 1.6, which only proposes structures, 4 runs (162 atoms): 601 to 881 s each on 8 vCPUs (AMD EPYC, Intel Xeon).", "a search for the guest's forms at a vacancy with the learned potential PET-OMAD-S 1.0, which only proposes structures, 2 runs (162 atoms): 531 to 662 s each on 8 vCPUs (AMD EPYC)."]}